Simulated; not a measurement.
{"formula": "Co2Nb9S6", "space_group": "P-62m", "property": "altermagnetism and spin splitting", "method": {"name": "r²SCAN", "program": "dft", "known_error": "Its classing of a given order agreed with a second analysis for all 137 antiferromagnets in our tests, so it is as sure as the calculated order and structure."}, "notes": ["The remaining notes are on the crystal's structure and ground state.", "r²SCAN can give a metal moments that are too large, or that the real one lacks, and can choose the wrong order."], "caution": "The crystal's structure or ground state is in some doubt; see the notes after the results.", "structure": {"cell": {"a": 10.307, "c": 3.368}, "sites": [["Co", "2c", "1/3", "2/3", 0], ["Nb", "3f", 0.4548, 0, 0], ["Nb", "6k", 0.199, 0.7375, 0.5], ["S", "3f", 0.6992, 0, 0], ["S", "3g", 0.2754, 0, 0.5]], "relaxed_in": "r²SCAN", "starting_structure": "a guess, made by putting other elements into another crystal's structure, and relaxing or resizing it with learned potentials"}, "values": {"is_altermagnet": false, "largest_spin_moment_within_a_sphere_μB": 1.19, "best_other_order_less_best_altermagnet_meV_per_magnetic_atom": -109}, "ground_state": {"method": "r²SCAN", "program": "dft", "energy_above_hull_meV_per_atom": 0, "magnetic_order": "antiferromagnetic"}, "notes_on_the_results": {"notes": ["In the calculated order, spins are opposed in all of the Co–Co pairs at 3.37 Å. The real crystal's pattern can be another.", "It isn't an altermagnet, since a translation takes one spin's atoms to the other's, which makes the two spins' bands the same at every k-point. Of the orders that were searched, the best altermagnet lies 109 meV per Co higher. That compares the best order of each sort on the structure and k-points of the search's rougher runs, and so leaves out what each gains by relaxing.", "The remaining notes are on the crystal's structure and ground state.", "In its magnetic order, a distortion shifts atoms by up to 0.02 Å, which is averaged out in the structure that is given."]}}